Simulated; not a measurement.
{"material": "P4/nmm BaZrN₂(001) on Pbca ZnSb(010)", "family": "junctions of semiconductors and insulators", "design": {"substrate": "ZnSb", "film": "BaZrN2", "fit": 1}, "method": "One abrupt interface between two stoichiometric slabs in vacuum, at 0 K, with the film strained to the substrate. Indices are on the axes of each space group's standard setting. Each crystal was relaxed beforehand in r²SCAN+rVV10 in VASP. The learned potential PET-MAD ranked its faces and endings, and with D3 chose the arrangement, and but for magnetic metals and some other magnets set the film's thinning and inner displacements and each slab's far face, which DFT holds as they are. r²SCAN+rVV10 in our DFT code (PAW, 480 eV, dipole correction) relaxed up to 6 Å on each side of the interface, and the same atoms of each slab alone, for up to three pairs of endings. The values are those of the pair with the highest work of separation less the cost of its two cuts, which is the potential's less what the bare slabs gain in DFT. Band edges are those of the unstrained bulk crystals in HSE06, plus any spin–orbit shift, lined up by the atoms' potentials in each slab's middle, and followed to the interface along any field there. The spin–orbit shifts of ZnSb and BaZrN₂ are from r²SCAN in VASP.", "check_against_measurements": {"summary": "The valence offsets were compared with published measurements on 103 pairs, whatever face was measured, and the conduction offsets on 40, many of them derived from measured gaps. They were 0.91 and 0.93 eV off (root mean square). Half of the valence offsets were within 0.38 eV, but 19 missed by over 1 eV, and the worst by 3.9 eV. Sorted afterwards, those with a face that is said to be made neutral by a partly filled plane, or with a warning of a field, did no better than predicting no change, and those with a gap of over 6 eV were about 1.2 eV off. The work and the dipole are unchecked. About a fifth of the library was added after this comparison: most of its magnets, ordered alloys and semimetals, every crystal of over 24 atoms, and those with Pr, Nd or a noble gas.", "properties": {"valence offset": {"bar": "missed, with a mean error in a change of 0.92 eV, against a bar of 0.35 and 1.76 for predicting no change", "least_change_taken_as_resolved": "0.95 eV"}, "conduction offset": {"bar": "missed, with a mean error in a change of 0.70 eV, against a bar of 0.35 and 1.42 for predicting no change", "least_change_taken_as_resolved": "0.95 eV"}}}, "warnings": ["Nothing tests how far the two crystals would react in time, or whether this interface could be grown. Other faces, endings or oxygen contents can give very different values."], "caution": "Some of these results are doubtful; see the notes after them.", "substrate": {"formula": "ZnSb", "space_group": "Pbca", "lattice_lengths_A": [6.194, 7.691, 8.097], "face": "(010)", "cells_in_the_ending": 1, "outer_planes_before_relaxing": "Zn₂Sb₂, Zn₂Sb₂ at 1.5 Å", "on_the_relaxed_bare_face": "each element's outermost atom lies at a depth of 0.0 Å for Sb and 0.9 Å for Zn", "hse06_gap_eV": 0.57, "r2scan_rvv10_gap_without_spin_orbit_coupling_eV": 0.43, "spin_orbit_coupling_included": true, "bare_ionisation_energy_eV": 4.56, "bare_electron_affinity_eV": 3.99}, "film": {"formula": "BaZrN2", "space_group": "P4/nmm", "lattice_lengths_A": [4.163, 4.163, 8.362], "face": "(001)", "cells_in_the_ending": 1, "outer_planes_before_relaxing": "BaN, Zr at 2.2 Å, N₂ at 2.9 Å", "on_the_relaxed_bare_face": "each element's outermost atom lies at a depth of 0.0 Å for Ba, 0.3 Å for N and 2.3 Å for Zr", "note": "The lattice lengths are the unstrained crystal's, and the bare levels the strained film's.", "hse06_gap_eV": 1.98, "r2scan_rvv10_gap_without_spin_orbit_coupling_eV": 1.43, "spin_orbit_coupling_included": true, "bare_ionisation_energy_eV": 2.48, "bare_electron_affinity_eV": 0.49}, "fit": "6 cells of BaZrN₂(001) on 2 of ZnSb(010), with [100] along [001], in 100.3 Å² and 240 atoms; the film is strained by −0.8% and −2.7% in the plane and +2.2% along its normal", "values": {"valence_offset_eV": 0.11, "conduction_offset_eV": 1.52, "work_of_separation_J_per_m2": 0.42, "shortest_distance_across_A": 3.47, "interface_dipole_eV": -1.98, "alignment": "between types I and II, as the two valence edges are nearly level"}, "standard_errors": {"valence_offset_eV": 0.2, "conduction_offset_eV": 0.2, "interface_dipole_eV": 0.2}, "definitions": {"valence_offset_eV": "The film's valence edge less the substrate's.", "conduction_offset_eV": "The film's conduction edge less the substrate's.", "work_of_separation_J_per_m2": "The energy to part the interface into two relaxed slabs, with the film still strained.", "shortest_distance_across_A": "The shortest distance between an atom of the substrate and one of the film.", "interface_dipole_eV": "How far joining raises the film's levels against the substrate's, from where a common vacuum level puts them.", "standard_errors": "Rough allowances for tied endings, a field in a slab, charge in r²SCAN's bands or a semimetal's gap on the k-mesh. They aren't statistical, and leave out the method's own error."}, "search": ["the learned potential PET-MAD, with D3's dispersion, relaxed 32 placings, and has a work of separation of 0.70 J/m² for this one", "ZnSb ends, before relaxing and in one cell of its face, in Zn₂Sb₂, Zn₂Sb₂ at 1.5 Å", "BaZrN₂ ends, before relaxing and in one cell of its face, in BaN, Zr at 2.2 Å, N₂ at 2.9 Å"], "other_endings": [], "bonding": "shortest distance across 3.47 Å (Ba–Sb, the film's atom first); contacts within 1.17 times their covalent radii and 0.7 Å of both atoms' shortest: Ba–Sb 7.0 per nm² at 3.47–4.12 Å", "structure": {"cell_A": [[0.0, 8.097, 0.0], [-12.388, 0.0, 0.0], [0.0, 0.0, 61.44]], "symbols": "Zn Zn Sb Sb Sb Sb Zn Zn Zn Zn Sb Sb Sb Sb Zn Zn Zn Zn Sb Sb Sb Sb Zn Zn Zn Zn Sb Sb Sb Sb Zn Zn Zn Zn Sb Sb Sb Sb Zn Zn Zn Zn Sb Sb Sb Sb Zn Zn Zn Zn Sb Sb Sb Sb Zn Zn Zn Zn Sb Sb Sb Sb Zn Zn Zn Zn Sb Sb Sb Sb Zn Zn Zn Zn Sb Sb Sb Sb Zn Zn Zn Zn Sb Sb Sb Sb Zn Zn Zn Zn Sb Sb Sb Sb Zn Zn Ba N Zr N N Zr N Ba Ba N Zr N N Zr N Ba Ba N Zr N N Zr N Ba Ba N Zr N N Zr N Ba Ba N Zr N N Zr N Ba Ba N Zr N N Zr N Ba Ba N Zr N N Zr N Ba Ba N Zr N N Zr N Ba Ba N Zr N N Zr N Ba Ba N Zr N N Zr N Ba Ba N Zr N N Zr N Ba Ba N Zr N N Zr N Ba Ba N Zr N N Zr N Ba Ba N Zr N N Zr N Ba Ba N Zr N N Zr N Ba Ba N Zr N N Zr N Ba Ba N Zr N N Zr N Ba Ba N Zr N N Zr N Ba", "substrate_atoms": 96, "positions_from_the_learned_potential_A": [[-3.65, 7.17, 7.9], [-0.56, 4.98, 7.89], [-5.34, 0.86, 6.93], [-2.24, 3.2, 6.93], [-0.96, 7.44, 8.51], [-4.06, 4.7, 8.51], [-3.01, 1.38, 8.68], [-6.11, 2.67, 8.69], [-5.99, 7.08, 10.88], [-2.9, 5.07, 10.87], [-4.01, 0.89, 11.09], [-0.92, 3.17, 11.09], [-2.22, 7.21, 12.34], [-5.31, 4.93, 12.34], [-0.24, 1.02, 12.51], [-3.34, 3.02, 12.51], [-3.34, 7.07, 14.74], [-0.24, 5.07, 14.74], [-5.31, 0.89, 14.9], [-2.22, 3.16, 14.9], [-0.88, 7.21, 16.18], [-3.98, 4.93, 16.18], [-2.86, 1.02, 16.35], [-5.95, 3.02, 16.35], [-5.95, 7.07, 18.58], [-2.86, 5.07, 18.58], [-3.98, 0.89, 18.75], [-0.88, 3.16, 18.75], [-2.22, 7.21, 20.03], [-5.31, 4.93, 20.03], [-0.24, 1.02, 20.2], [-3.34, 3.02, 20.2], [-3.34, 7.07, 22.43], [-0.24, 5.07, 22.43], [-5.31, 0.89, 22.6], [-2.22, 3.16, 22.6], [-0.92, 7.21, 23.84], [-4.02, 4.92, 23.82], [-2.89, 1.03, 24.05], [-6.01, 3.02, 24.1], [-6.02, 6.84, 26.16], [-2.89, 5.41, 26.13], [-4.05, 0.74, 26.44], [-0.91, 3.39, 26.48], [-2.24, 7.23, 27.88], [-5.22, 5.0, 27.88], [-0.48, 0.93, 27.1], [-3.54, 3.16, 27.09], [-9.84, 7.17, 7.9], [-6.75, 4.98, 7.89], [-11.53, 0.86, 6.93], [-8.43, 3.2, 6.93], [-7.16, 7.44, 8.51], [-10.26, 4.7, 8.51], [-9.2, 1.38, 8.68], [-12.3, 2.67, 8.69], [-12.19, 7.08, 10.88], [-9.09, 5.07, 10.87], [-10.21, 0.89, 11.09], [-7.11, 3.17, 11.09], [-8.41, 7.21, 12.34], [-11.51, 4.93, 12.34], [-6.44, 1.02, 12.51], [-9.53, 3.02, 12.51], [-9.53, 7.07, 14.74], [-6.44, 5.07, 14.74], [-11.51, 0.89, 14.9], [-8.41, 3.16, 14.9], [-7.08, 7.21, 16.18], [-10.17, 4.93, 16.18], [-9.05, 1.02, 16.35], [-12.15, 3.02, 16.35], [-12.15, 7.07, 18.58], [-9.05, 5.07, 18.58], [-10.17, 0.89, 18.75], [-7.08, 3.16, 18.75], [-8.41, 7.21, 20.03], [-11.51, 4.93, 20.03], [-6.44, 1.02, 20.2], [-9.53, 3.02, 20.2], [-9.53, 7.07, 22.43], [-6.44, 5.07, 22.43], [-11.51, 0.89, 22.6], [-8.41, 3.16, 22.6], [-7.11, 7.22, 23.82], [-10.22, 4.92, 23.83], [-9.09, 1.02, 24.03], [-12.19, 3.01, 24.06], [-12.22, 6.73, 26.19], [-9.15, 5.38, 26.16], [-10.24, 0.7, 26.41], [-7.16, 3.41, 26.52], [-8.37, 7.23, 27.81], [-11.48, 4.96, 28.02], [-6.64, 1.01, 27.23], [-9.82, 3.13, 27.1], [-2.69, 1.18, 54.51], [-4.76, 3.2, 54.1], [-4.76, 3.2, 52.12], [-4.76, 1.17, 51.3], [-2.69, 3.2, 51.4], [-2.69, 1.18, 50.6], [-2.69, 1.18, 48.6], [-4.76, 3.2, 48.38], [-2.69, 1.18, 45.81], [-4.76, 3.2, 45.59], [-4.76, 3.2, 43.59], [-4.76, 1.18, 42.78], [-2.69, 3.2, 42.87], [-2.69, 1.18, 42.06], [-2.69, 1.18, 40.06], [-4.76, 3.2, 39.83], [-2.69, 1.18, 37.27], [-4.76, 3.2, 37.05], [-4.75, 3.2, 35.04], [-4.75, 1.18, 34.26], [-2.69, 3.2, 34.36], [-2.69, 1.18, 33.5], [-2.69, 1.2, 31.54], [-4.79, 3.2, 31.01], [-10.95, 1.18, 54.51], [-0.63, 3.2, 54.1], [-0.63, 3.2, 52.12], [-0.63, 1.17, 51.3], [-10.95, 3.2, 51.4], [-10.95, 1.18, 50.6], [-10.95, 1.18, 48.6], [-0.63, 3.2, 48.38], [-10.95, 1.18, 45.81], [-0.63, 3.2, 45.59], [-0.63, 3.2, 43.59], [-0.63, 1.18, 42.78], [-10.95, 3.2, 42.87], [-10.95, 1.18, 42.06], [-10.95, 1.18, 40.06], [-0.63, 3.2, 39.83], [-10.95, 1.18, 37.27], [-0.63, 3.2, 37.05], [-0.64, 3.2, 35.04], [-0.63, 1.18, 34.28], [-10.95, 3.19, 34.41], [-10.97, 1.2, 33.51], [-11.0, 1.22, 31.55], [-0.65, 3.19, 30.93], [-6.82, 1.18, 54.51], [-8.89, 3.2, 54.1], [-8.89, 3.2, 52.12], [-8.89, 1.17, 51.3], [-6.82, 3.2, 51.4], [-6.82, 1.18, 50.6], [-6.82, 1.18, 48.6], [-8.89, 3.2, 48.38], [-6.82, 1.18, 45.81], [-8.89, 3.2, 45.59], [-8.89, 3.2, 43.59], [-8.89, 1.18, 42.78], [-6.82, 3.2, 42.87], [-6.82, 1.18, 42.06], [-6.82, 1.18, 40.06], [-8.89, 3.2, 39.83], [-6.82, 1.18, 37.27], [-8.89, 3.2, 37.05], [-8.88, 3.19, 35.04], [-8.89, 1.18, 34.23], [-6.81, 3.19, 34.38], [-6.81, 1.19, 33.51], [-6.8, 1.2, 31.55], [-8.92, 3.26, 30.92], [-2.69, 5.22, 54.51], [-4.76, 7.24, 54.1], [-4.76, 7.25, 52.12], [-4.76, 5.22, 51.3], [-2.69, 7.25, 51.4], [-2.69, 5.23, 50.6], [-2.69, 5.23, 48.6], [-4.76, 7.25, 48.38], [-2.69, 5.23, 45.81], [-4.76, 7.25, 45.59], [-4.76, 7.25, 43.59], [-4.76, 5.23, 42.78], [-2.69, 7.25, 42.87], [-2.69, 5.23, 42.06], [-2.69, 5.23, 40.06], [-4.76, 7.25, 39.83], [-2.69, 5.23, 37.27], [-4.76, 7.25, 37.05], [-4.76, 7.26, 35.03], [-4.75, 5.22, 34.28], [-2.69, 7.25, 34.35], [-2.69, 5.22, 33.52], [-2.7, 5.22, 31.56], [-4.69, 7.2, 30.91], [-10.95, 5.22, 54.51], [-0.63, 7.24, 54.1], [-0.63, 7.25, 52.12], [-0.63, 5.22, 51.3], [-10.95, 7.25, 51.4], [-10.95, 5.23, 50.6], [-10.95, 5.23, 48.6], [-0.63, 7.25, 48.38], [-10.95, 5.23, 45.81], [-0.63, 7.25, 45.59], [-0.63, 7.25, 43.59], [-0.63, 5.23, 42.78], [-10.95, 7.25, 42.87], [-10.95, 5.23, 42.06], [-10.95, 5.23, 40.06], [-0.63, 7.25, 39.83], [-10.95, 5.23, 37.27], [-0.63, 7.25, 37.05], [-0.63, 7.25, 35.03], [-0.63, 5.22, 34.28], [-10.95, 7.26, 34.34], [-10.95, 5.21, 33.55], [-10.91, 5.19, 31.6], [-0.58, 7.21, 31.03], [-6.82, 5.22, 54.51], [-8.89, 7.24, 54.1], [-8.89, 7.25, 52.12], [-8.89, 5.22, 51.3], [-6.82, 7.25, 51.4], [-6.82, 5.23, 50.6], [-6.82, 5.23, 48.6], [-8.89, 7.25, 48.38], [-6.82, 5.23, 45.81], [-8.89, 7.25, 45.59], [-8.89, 7.25, 43.59], [-8.89, 5.23, 42.78], [-6.82, 7.25, 42.87], [-6.82, 5.23, 42.06], [-6.82, 5.23, 40.06], [-8.89, 7.25, 39.83], [-6.82, 5.23, 37.27], [-8.89, 7.25, 37.05], [-8.89, 7.26, 35.03], [-8.89, 5.22, 34.31], [-6.82, 7.25, 34.36], [-6.82, 5.21, 33.54], [-6.86, 5.2, 31.59], [-8.86, 7.27, 31.2]], "relaxed_positions_A": [[-3.65, 7.17, 7.9], [-0.56, 4.98, 7.89], [-5.34, 0.86, 6.93], [-2.24, 3.2, 6.93], [-0.96, 7.44, 8.51], [-4.06, 4.7, 8.51], [-3.01, 1.38, 8.68], [-6.11, 2.67, 8.69], [-5.99, 7.08, 10.88], [-2.9, 5.07, 10.87], [-4.01, 0.89, 11.09], [-0.92, 3.17, 11.09], [-2.22, 7.21, 12.34], [-5.31, 4.93, 12.34], [-0.24, 1.02, 12.51], [-3.34, 3.02, 12.51], [-3.34, 7.07, 14.74], [-0.24, 5.07, 14.74], [-5.31, 0.89, 14.9], [-2.22, 3.16, 14.9], [-0.88, 7.21, 16.18], [-3.98, 4.93, 16.18], [-2.86, 1.02, 16.35], [-5.95, 3.02, 16.35], [-5.95, 7.07, 18.58], [-2.86, 5.07, 18.58], [-3.98, 0.89, 18.75], [-0.88, 3.16, 18.75], [-2.22, 7.21, 20.03], [-5.31, 4.93, 20.03], [-0.24, 1.02, 20.2], [-3.34, 3.02, 20.2], [-3.34, 7.07, 22.43], [-0.24, 5.07, 22.43], [-5.31, 0.89, 22.6], [-2.22, 3.16, 22.6], [-0.89, 7.21, 23.87], [-4.0, 4.93, 23.85], [-2.88, 1.01, 24.05], [-6.0, 3.03, 24.1], [-6.04, 6.83, 26.23], [-2.9, 5.42, 26.19], [-4.03, 0.73, 26.47], [-0.89, 3.38, 26.46], [-2.23, 7.24, 27.96], [-5.23, 4.98, 27.94], [-0.46, 0.92, 27.13], [-3.51, 3.16, 27.13], [-9.84, 7.17, 7.9], [-6.75, 4.98, 7.89], [-11.53, 0.86, 6.93], [-8.43, 3.2, 6.93], [-7.16, 7.44, 8.51], [-10.26, 4.7, 8.51], [-9.2, 1.38, 8.68], [-12.3, 2.67, 8.69], [-12.19, 7.08, 10.88], [-9.09, 5.07, 10.87], [-10.21, 0.89, 11.09], [-7.11, 3.17, 11.09], [-8.41, 7.21, 12.34], [-11.51, 4.93, 12.34], [-6.44, 1.02, 12.51], [-9.53, 3.02, 12.51], [-9.53, 7.07, 14.74], [-6.44, 5.07, 14.74], [-11.51, 0.89, 14.9], [-8.41, 3.16, 14.9], [-7.08, 7.21, 16.18], [-10.17, 4.93, 16.18], [-9.05, 1.02, 16.35], [-12.15, 3.02, 16.35], [-12.15, 7.07, 18.58], [-9.05, 5.07, 18.58], [-10.17, 0.89, 18.75], [-7.08, 3.16, 18.75], [-8.41, 7.21, 20.03], [-11.51, 4.93, 20.03], [-6.44, 1.02, 20.2], [-9.53, 3.02, 20.2], [-9.53, 7.07, 22.43], [-6.44, 5.07, 22.43], [-11.51, 0.89, 22.6], [-8.41, 3.16, 22.6], [-7.09, 7.21, 23.84], [-10.2, 4.93, 23.85], [-9.07, 1.01, 24.04], [-12.17, 3.03, 24.05], [-12.23, 6.7, 26.26], [-9.2, 5.38, 26.24], [-10.21, 0.69, 26.43], [-7.13, 3.39, 26.53], [-8.36, 7.23, 27.88], [-11.5, 4.91, 28.09], [-6.61, 1.0, 27.33], [-9.8, 3.12, 27.16], [-2.68, 1.18, 54.52], [-4.75, 3.2, 54.11], [-4.75, 3.2, 52.13], [-4.75, 1.18, 51.31], [-2.69, 3.2, 51.41], [-2.68, 1.18, 50.61], [-2.68, 1.18, 48.61], [-4.75, 3.21, 48.39], [-2.68, 1.18, 45.82], [-4.75, 3.21, 45.6], [-4.75, 3.21, 43.6], [-4.75, 1.18, 42.79], [-2.69, 3.21, 42.88], [-2.69, 1.18, 42.07], [-2.68, 1.18, 40.07], [-4.75, 3.21, 39.84], [-2.68, 1.18, 37.28], [-4.75, 3.21, 37.06], [-4.75, 3.2, 35.05], [-4.75, 1.18, 34.26], [-2.69, 3.2, 34.35], [-2.69, 1.18, 33.51], [-2.69, 1.19, 31.53], [-4.78, 3.2, 31.12], [-10.94, 1.18, 54.52], [-0.63, 3.2, 54.11], [-0.62, 3.2, 52.13], [-0.62, 1.18, 51.31], [-10.94, 3.2, 51.41], [-10.94, 1.18, 50.61], [-10.94, 1.18, 48.61], [-0.62, 3.21, 48.39], [-10.94, 1.18, 45.82], [-0.62, 3.21, 45.6], [-0.62, 3.21, 43.6], [-0.62, 1.18, 42.79], [-10.94, 3.21, 42.88], [-10.94, 1.18, 42.07], [-10.94, 1.18, 40.07], [-0.62, 3.21, 39.84], [-10.94, 1.18, 37.28], [-0.62, 3.21, 37.06], [-0.63, 3.21, 35.05], [-0.63, 1.18, 34.26], [-10.95, 3.2, 34.39], [-10.96, 1.21, 33.52], [-10.99, 1.22, 31.53], [-0.66, 3.18, 31.05], [-6.81, 1.18, 54.52], [-8.88, 3.2, 54.11], [-8.88, 3.2, 52.13], [-8.88, 1.18, 51.31], [-6.81, 3.2, 51.41], [-6.81, 1.18, 50.61], [-6.81, 1.18, 48.61], [-8.88, 3.21, 48.39], [-6.81, 1.18, 45.82], [-8.88, 3.21, 45.6], [-8.88, 3.21, 43.6], [-8.88, 1.18, 42.79], [-6.81, 3.21, 42.88], [-6.81, 1.18, 42.07], [-6.81, 1.18, 40.07], [-8.88, 3.21, 39.84], [-6.81, 1.18, 37.28], [-8.88, 3.21, 37.06], [-8.88, 3.2, 35.05], [-8.88, 1.18, 34.23], [-6.81, 3.2, 34.36], [-6.8, 1.19, 33.51], [-6.79, 1.21, 31.52], [-8.89, 3.26, 31.02], [-2.68, 5.23, 54.52], [-4.75, 7.25, 54.11], [-4.75, 7.25, 52.13], [-4.75, 5.23, 51.31], [-2.69, 7.25, 51.41], [-2.68, 5.23, 50.61], [-2.68, 5.23, 48.61], [-4.75, 7.26, 48.39], [-2.68, 5.23, 45.82], [-4.75, 7.26, 45.6], [-4.75, 7.25, 43.6], [-4.75, 5.23, 42.79], [-2.69, 7.26, 42.88], [-2.69, 5.23, 42.07], [-2.68, 5.23, 40.07], [-4.75, 7.26, 39.84], [-2.68, 5.23, 37.28], [-4.75, 7.26, 37.06], [-4.75, 7.26, 35.04], [-4.75, 5.23, 34.27], [-2.68, 7.26, 34.35], [-2.69, 5.23, 33.52], [-2.69, 5.22, 31.55], [-4.69, 7.22, 31.03], [-10.94, 5.23, 54.52], [-0.63, 7.25, 54.11], [-0.62, 7.25, 52.13], [-0.62, 5.23, 51.31], [-10.94, 7.25, 51.41], [-10.94, 5.23, 50.61], [-10.94, 5.23, 48.61], [-0.62, 7.26, 48.39], [-10.94, 5.23, 45.82], [-0.62, 7.26, 45.6], [-0.62, 7.25, 43.6], [-0.62, 5.23, 42.79], [-10.94, 7.26, 42.88], [-10.94, 5.23, 42.07], [-10.94, 5.23, 40.07], [-0.62, 7.26, 39.84], [-10.94, 5.23, 37.28], [-0.62, 7.26, 37.06], [-0.62, 7.26, 35.05], [-0.62, 5.23, 34.27], [-10.94, 7.26, 34.32], [-10.94, 5.21, 33.54], [-10.9, 5.21, 31.57], [-0.57, 7.22, 31.16], [-6.81, 5.23, 54.52], [-8.88, 7.25, 54.11], [-8.88, 7.25, 52.13], [-8.88, 5.23, 51.31], [-6.81, 7.25, 51.41], [-6.81, 5.23, 50.61], [-6.81, 5.23, 48.61], [-8.88, 7.26, 48.39], [-6.81, 5.23, 45.82], [-8.88, 7.26, 45.6], [-8.88, 7.25, 43.6], [-8.88, 5.23, 42.79], [-6.81, 7.26, 42.88], [-6.81, 5.23, 42.07], [-6.81, 5.23, 40.07], [-8.88, 7.26, 39.84], [-6.81, 5.23, 37.28], [-8.88, 7.26, 37.06], [-8.88, 7.26, 35.05], [-8.88, 5.23, 34.29], [-6.82, 7.26, 34.33], [-6.81, 5.22, 33.54], [-6.85, 5.21, 31.57], [-8.86, 7.28, 31.31]], "largest_force_eV_per_A": 0.03}, "notes_on_the_results": {"warnings": ["In r²SCAN's narrower gaps the two crystals' bands overlap, so charge that passes between them may make the offsets too small.", "The comparison with measurements had no search of the whole zone, and took every spin–orbit shift from r²SCAN, so it doesn't test how the edges of ZnSb are found here."]}, "run_times": ["structure search with the learned potential PET-MAD and D3 (240 atoms): 525 s on 16 vCPUs (AMD EPYC).", "r²SCAN+rVV10 potentials and edges of a bulk crystal in our DFT code, 2 runs (8 to 16 atoms): 4 to 7 s each on 16 vCPUs (AMD EPYC).", "HSE06 band edges of a bulk crystal in our DFT code, 2 runs (8 to 16 atoms): 23 s each on 16 vCPUs (AMD EPYC).", "r²SCAN+rVV10 relaxation of a slab in our DFT code, 3 runs (96 to 240 atoms): 112 to 2,296 s each on 16 vCPUs (Intel Xeon).", "r²SCAN+rVV10 single point of a slab in our DFT code (240 atoms): 659 s on 60 vCPUs (Intel Xeon).", "r²SCAN+rVV10 single point of a slab in our DFT code, 2 runs (96 to 144 atoms): 100 to 303 s each on 16 vCPUs (Intel Xeon).", "HSE06 band edges of ZnSb, at listed points and over the zone, in our DFT code (16 atoms): 21 s on 16 vCPUs (AMD EPYC).", "HSE06 band edges of BaZrN₂, at listed points and over the zone, in our DFT code (8 atoms): 10 s on 16 vCPUs (AMD EPYC)."]}